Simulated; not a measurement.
{"material": "Fd-3m Ge(111) on P-31m Li₂ZrF₆(10-10)", "family": "junctions of semiconductors and insulators", "design": {"substrate": "Li2ZrF6", "film": "Ge", "fit": 1}, "method": "One abrupt interface between two stoichiometric slabs in vacuum, at 0 K, with the film strained to the substrate. Indices are on the axes of each space group's standard setting. Each crystal was relaxed beforehand in r²SCAN+rVV10 in VASP. The learned potential PET-MAD ranked its faces and endings, and with D3 chose the arrangement, and but for magnetic metals and some other magnets set the film's thinning and inner displacements and each slab's far face, which DFT holds as they are. r²SCAN+rVV10 in our DFT code (PAW, 480 eV, dipole correction) relaxed up to 6 Å on each side of the interface, and the same atoms of each slab alone, for up to three pairs of endings. The values are those of the pair with the highest work of separation less the cost of its two cuts, which is the potential's less what the bare slabs gain in DFT. Band edges are those of the unstrained bulk crystals in HSE06, plus any spin–orbit shift from r²SCAN in VASP, lined up by the atoms' potentials in each slab's middle, and followed to the interface along any field there.", "check_against_measurements": {"summary": "The valence offsets were compared with published measurements on 103 pairs, whatever face was measured, and the conduction offsets on 40, many of them derived from measured gaps. They were 0.91 and 0.93 eV off (root mean square). Half of the valence offsets were within 0.38 eV, but 19 missed by over 1 eV, and the worst by 3.9 eV. Sorted afterwards, those with a face that is said to be made neutral by a partly filled plane, or with a warning of a field, did no better than predicting no change, and those with a gap of over 6 eV were about 1.2 eV off. The work and the dipole are unchecked. About a fifth of the library was added after this comparison: most of its magnets, ordered alloys and semimetals, every crystal of over 24 atoms, and those with Pr, Nd or a noble gas.", "properties": {"valence offset": {"bar": "missed, with a mean error in a change of 0.92 eV, against a bar of 0.35 and 1.76 for predicting no change", "least_change_taken_as_resolved": "0.95 eV"}, "conduction offset": {"bar": "missed, with a mean error in a change of 0.70 eV, against a bar of 0.35 and 1.42 for predicting no change", "least_change_taken_as_resolved": "0.95 eV"}}}, "known_limit": "Our DFT code often warns that a k-mesh, which is shifted off Γ, lacks the crystal's symmetry. For 107 bulk crystals with that warning, the HSE06 gaps were within 0.1 eV of VASP's. Its effect on the slabs is untested.", "warnings": ["Nothing tests how far the two crystals would react in time, or whether this interface could be grown. Other faces, endings or oxygen contents can give very different values."], "caution": "Some of these results are doubtful; see the notes after them.", "substrate": {"formula": "Li2ZrF6", "space_group": "P-31m", "lattice_lengths_A": [4.905, 4.905, 4.611], "face": "(10-10)", "cells_in_the_ending": 1, "outer_planes_before_relaxing": "LiF₂, ZrF₂ at 1.4 Å, LiF₂ at 2.8 Å", "on_the_relaxed_bare_face": "each element's outermost atom lies at a depth of 0.0 Å for F, 0.2 Å for Li and 1.4 Å for Zr", "hse06_gap_eV": 8.98, "r2scan_rvv10_gap_without_spin_orbit_coupling_eV": 7.45, "spin_orbit_coupling_included": true, "bare_ionisation_energy_eV": 10.41, "bare_electron_affinity_eV": 1.42}, "film": {"formula": "Ge", "space_group": "Fd-3m", "lattice_lengths_A": [5.658, 5.658, 5.658], "face": "(111)", "cells_in_the_ending": 1, "outer_planes_before_relaxing": "Ge, Ge at 0.8 Å", "note": "The lattice lengths are the unstrained crystal's, and the bare levels the strained film's.", "hse06_gap_eV": 0.67, "r2scan_rvv10_gap_without_spin_orbit_coupling_eV": 0.44, "spin_orbit_coupling_included": true, "bare_ionisation_energy_eV": 5.13, "bare_electron_affinity_eV": 4.46}, "fit": "5 cells of Ge(111) on 3 of Li₂ZrF₆(10-10), with [1-21] along [1-213], in 67.8 Å² and 210 atoms; the film is strained by +2.6% and −4.6% in the plane and +0.6% along its normal", "values": {"valence_offset_eV": 5.93, "conduction_offset_eV": -2.39, "work_of_separation_J_per_m2": 0.23, "shortest_distance_across_A": 2.85, "interface_dipole_eV": 0.65, "alignment": "straddling (type I), with the lower conduction edge in Ge and the higher valence edge in Ge"}, "standard_errors": {}, "definitions": {"valence_offset_eV": "The film's valence edge less the substrate's.", "conduction_offset_eV": "The film's conduction edge less the substrate's.", "work_of_separation_J_per_m2": "The energy to part the interface into two relaxed slabs, with the film still strained.", "shortest_distance_across_A": "The shortest distance between an atom of the substrate and one of the film.", "interface_dipole_eV": "How far joining raises the film's levels against the substrate's, from where a common vacuum level puts them."}, "search": ["the learned potential PET-MAD, with D3's dispersion, relaxed 32 placings, and has a work of separation of 0.31 J/m² for this one", "Li₂ZrF₆ ends, before relaxing and in one cell of its face, in LiF₂, ZrF₂ at 1.4 Å, LiF₂ at 2.8 Å", "Ge ends, before relaxing and in one cell of its face, in Ge, Ge at 0.8 Å", "the far face of Ge, away from the interface, is capped with hydrogen, which the count of atoms includes"], "other_endings": [], "bonding": "shortest distance across 2.85 Å (Ge–Li, the film's atom first); contacts within 1.17 times their covalent radii and 0.7 Å of both atoms' shortest: Ge–Li 1.5 per nm² at 2.85 Å", "structure": {"cell_A": [[4.611, 4.905, 0.0], [-9.221, 4.905, 0.0], [0.0, 0.0, 60.48]], "symbols": "F F Li Zr F F Li F F F F Li Zr F F Li F F F F Li Zr F F Li F F F F Li Zr F F Li F F F F Li Zr F F Li F F F F Li Zr F F Li F F F F Li Zr F F Li F F F F Li Zr F F Li F F F F Li Zr F F Li F F F F Li Zr F F Li F F F F Li Zr F F Li F F F F Li Zr F F Li F F F F Li Zr F F Li F F F F Li Zr F F Li F F F F Li Zr F F Li F F Ge Ge Ge Ge Ge Ge Ge Ge Ge Ge Ge Ge Ge Ge H Ge Ge Ge Ge Ge Ge Ge Ge Ge Ge Ge Ge Ge Ge H Ge Ge Ge Ge Ge Ge Ge Ge Ge Ge Ge Ge Ge Ge H Ge Ge Ge Ge Ge Ge Ge Ge Ge Ge Ge Ge Ge Ge H Ge Ge Ge Ge Ge Ge Ge Ge Ge Ge Ge Ge Ge Ge H", "substrate_atoms": 135, "positions_from_the_learned_potential_A": [[-3.39, 5.87, 7.92], [-5.84, 3.94, 7.92], [-4.61, 7.36, 8.08], [-6.92, 4.91, 9.31], [-1.07, 6.51, 9.34], [-3.54, 8.21, 9.34], [-4.61, 7.36, 10.81], [-5.74, 4.09, 10.75], [-3.49, 5.71, 10.75], [-3.49, 8.17, 12.2], [-1.12, 6.54, 12.2], [4.61, 4.91, 12.19], [-2.31, 7.36, 13.62], [-5.73, 4.09, 13.62], [-3.5, 5.72, 13.62], [-4.61, 4.91, 15.04], [-1.11, 6.54, 15.04], [-3.5, 8.18, 15.04], [-3.5, 5.72, 16.46], [-5.73, 4.09, 16.46], [-4.61, 7.36, 16.46], [-6.92, 4.91, 17.87], [-1.11, 6.54, 17.87], [-3.5, 8.17, 17.87], [-4.61, 7.36, 19.29], [-5.73, 4.09, 19.29], [-3.5, 5.72, 19.29], [-3.5, 8.18, 20.7], [-1.11, 6.54, 20.7], [-4.61, 9.81, 20.7], [-2.31, 7.36, 22.12], [-5.73, 4.09, 22.12], [-3.5, 5.72, 22.12], [-4.61, 4.89, 23.53], [-1.13, 6.54, 23.56], [-3.49, 8.17, 23.55], [-3.5, 5.71, 25.0], [-5.73, 4.09, 25.0], [-4.61, 7.36, 24.91], [-2.32, 4.89, 26.43], [-1.09, 6.5, 26.43], [-3.5, 8.19, 26.38], [-4.6, 7.36, 27.61], [-5.84, 4.01, 27.86], [-3.45, 5.82, 27.83], [-8.0, 5.87, 7.92], [3.38, 3.94, 7.92], [-0.0, 2.46, 8.08], [2.3, 4.91, 9.31], [-5.68, 6.51, 9.34], [1.07, 3.3, 9.34], [-0.0, 2.46, 10.81], [3.48, 4.09, 10.75], [-8.1, 5.71, 10.75], [1.12, 3.27, 12.2], [-5.73, 6.54, 12.2], [-0.0, 4.91, 12.19], [-6.92, 7.36, 13.62], [3.5, 4.09, 13.62], [-8.11, 5.72, 13.62], [-0.0, 0.0, 15.04], [-5.73, 6.54, 15.04], [1.11, 3.27, 15.04], [-8.11, 5.72, 16.46], [3.5, 4.09, 16.46], [-0.0, 2.45, 16.46], [2.31, 4.91, 17.87], [-5.73, 6.54, 17.87], [1.11, 3.27, 17.87], [-0.0, 2.45, 19.29], [3.5, 4.09, 19.29], [-8.11, 5.72, 19.29], [1.11, 3.27, 20.7], [-5.73, 6.54, 20.7], [0.0, 4.91, 20.7], [-6.92, 7.36, 22.12], [3.5, 4.09, 22.12], [-8.11, 5.72, 22.12], [-0.0, 0.01, 23.53], [-5.73, 6.54, 23.55], [1.13, 3.27, 23.56], [-8.11, 5.73, 24.99], [3.49, 4.1, 25.0], [0.0, 2.46, 24.93], [-6.92, 4.91, 26.41], [-5.7, 6.53, 26.39], [1.09, 3.31, 26.44], [0.03, 2.46, 27.7], [3.48, 3.99, 27.81], [-8.01, 5.81, 27.85], [1.22, 5.87, 7.92], [-1.23, 3.94, 7.92], [-4.61, 2.46, 8.08], [-2.31, 4.91, 9.31], [-1.07, 1.6, 9.34], [-3.54, 3.3, 9.34], [-4.61, 2.46, 10.81], [-1.13, 4.09, 10.75], [1.12, 5.71, 10.75], [-3.49, 3.27, 12.2], [-1.12, 1.64, 12.2], [-4.61, 4.91, 12.19], [-2.31, 2.45, 13.62], [-1.11, 4.09, 13.62], [1.11, 5.72, 13.62], [0.0, 4.91, 15.04], [-1.11, 1.63, 15.04], [-3.5, 3.27, 15.04], [1.11, 5.72, 16.46], [-1.11, 4.09, 16.46], [-0.0, 7.36, 16.46], [-2.31, 4.91, 17.87], [-1.11, 1.64, 17.87], [-3.5, 3.27, 17.87], [-4.61, 2.45, 19.29], [-1.11, 4.09, 19.29], [1.11, 5.72, 19.29], [-3.5, 3.27, 20.7], [-1.11, 1.63, 20.7], [-4.61, 4.91, 20.7], [-2.31, 2.45, 22.12], [-1.11, 4.09, 22.12], [1.11, 5.72, 22.12], [-0.0, 4.91, 23.54], [-1.12, 1.64, 23.56], [-3.49, 3.26, 23.55], [1.12, 5.72, 25.01], [-1.12, 4.09, 25.02], [-0.01, 7.35, 24.94], [2.32, 4.92, 26.43], [-1.06, 1.61, 26.41], [-3.56, 3.3, 26.42], [-0.03, 7.35, 27.69], [-1.28, 3.91, 27.86], [1.28, 5.88, 27.86], [2.92, 5.49, 51.02], [-8.75, 4.79, 50.22], [-8.74, 4.79, 47.78], [-5.66, 8.01, 46.94], [-5.65, 8.0, 44.49], [2.96, 5.34, 43.66], [2.95, 5.38, 41.21], [-8.72, 4.68, 40.37], [-8.73, 4.73, 37.92], [-5.64, 7.95, 37.08], [-5.63, 7.95, 34.62], [2.97, 5.27, 33.75], [2.89, 5.15, 31.25], [-4.04, 9.46, 30.72], [2.92, 5.5, 52.56], [-4.46, 3.53, 51.02], [-2.29, 2.82, 50.22], [-2.29, 2.83, 47.78], [0.8, 6.05, 46.94], [0.8, 6.03, 44.49], [-4.41, 3.37, 43.66], [-4.42, 3.42, 41.21], [-2.26, 2.72, 40.37], [-2.27, 2.76, 37.92], [0.81, 5.99, 37.08], [0.82, 5.97, 34.64], [-4.39, 3.31, 33.8], [-4.47, 3.2, 31.31], [-2.17, 2.62, 30.81], [-4.46, 3.54, 52.56], [-0.77, 4.51, 51.02], [1.4, 3.81, 50.22], [1.4, 3.81, 47.78], [-0.13, 2.12, 46.94], [-0.12, 2.11, 44.49], [-0.73, 4.36, 43.66], [-0.74, 4.4, 41.21], [1.43, 3.7, 40.37], [1.42, 3.74, 37.92], [-0.11, 2.07, 37.08], [-0.11, 2.05, 34.62], [-0.7, 4.29, 33.79], [-0.59, 4.37, 31.32], [1.4, 3.55, 30.12], [-0.77, 4.52, 52.56], [-7.22, 6.47, 51.02], [-5.06, 5.77, 50.22], [-5.05, 5.77, 47.78], [-6.58, 4.09, 46.94], [-6.58, 4.07, 44.49], [-7.18, 6.32, 43.66], [-7.19, 6.36, 41.21], [-5.03, 5.66, 40.37], [-5.04, 5.71, 37.92], [-6.57, 4.03, 37.08], [-6.56, 4.01, 34.64], [-7.15, 6.25, 33.81], [-7.18, 6.36, 31.33], [-4.99, 5.52, 30.73], [-7.23, 6.49, 52.56], [-3.53, 7.45, 51.02], [-1.37, 6.75, 50.22], [-1.37, 6.75, 47.78], [-2.89, 5.07, 46.94], [-2.89, 5.05, 44.49], [-3.49, 7.3, 43.66], [-3.5, 7.34, 41.21], [-1.34, 6.64, 40.37], [-1.35, 6.69, 37.92], [-2.88, 5.01, 37.08], [-2.86, 5.0, 34.62], [-3.46, 7.24, 33.78], [-3.3, 7.18, 31.29], [-1.26, 6.47, 30.12], [-3.54, 7.47, 52.56]], "relaxed_positions_A": [[-3.39, 5.87, 7.92], [-5.84, 3.94, 7.92], [-4.61, 7.36, 8.08], [-6.92, 4.91, 9.31], [-1.07, 6.51, 9.34], [-3.54, 8.21, 9.34], [-4.61, 7.36, 10.81], [-5.74, 4.09, 10.75], [-3.49, 5.71, 10.75], [-3.49, 8.17, 12.2], [-1.12, 6.54, 12.2], [4.61, 4.91, 12.19], [-2.31, 7.36, 13.62], [-5.73, 4.09, 13.62], [-3.5, 5.72, 13.62], [-4.61, 4.91, 15.04], [-1.11, 6.54, 15.04], [-3.5, 8.18, 15.04], [-3.5, 5.72, 16.46], [-5.73, 4.09, 16.46], [-4.61, 7.36, 16.46], [-6.92, 4.91, 17.87], [-1.11, 6.54, 17.87], [-3.5, 8.17, 17.87], [-4.61, 7.36, 19.29], [-5.73, 4.09, 19.29], [-3.5, 5.72, 19.29], [-3.5, 8.18, 20.7], [-1.11, 6.54, 20.7], [-4.61, 9.81, 20.7], [-2.31, 7.36, 22.12], [-5.73, 4.09, 22.12], [-3.5, 5.72, 22.12], [-4.61, 4.9, 23.55], [-1.12, 6.54, 23.54], [-3.49, 8.17, 23.54], [-3.49, 5.71, 24.98], [-5.74, 4.09, 24.98], [-4.61, 7.36, 24.93], [-2.32, 4.89, 26.43], [-1.08, 6.49, 26.4], [-3.5, 8.19, 26.38], [-4.6, 7.36, 27.63], [-5.82, 4.02, 27.83], [-3.47, 5.82, 27.81], [-8.0, 5.87, 7.92], [3.38, 3.94, 7.92], [-0.0, 2.46, 8.08], [2.3, 4.91, 9.31], [-5.68, 6.51, 9.34], [1.07, 3.3, 9.34], [-0.0, 2.46, 10.81], [3.48, 4.09, 10.75], [-8.1, 5.71, 10.75], [1.12, 3.27, 12.2], [-5.73, 6.54, 12.2], [-0.0, 4.91, 12.19], [-6.92, 7.36, 13.62], [3.5, 4.09, 13.62], [-8.11, 5.72, 13.62], [0.0, 0.0, 15.04], [-5.73, 6.54, 15.04], [1.11, 3.27, 15.04], [-8.11, 5.72, 16.46], [3.5, 4.09, 16.46], [0.0, 2.45, 16.46], [2.31, 4.91, 17.87], [-5.73, 6.54, 17.87], [1.11, 3.27, 17.87], [0.0, 2.45, 19.29], [3.5, 4.09, 19.29], [-8.11, 5.72, 19.29], [1.11, 3.27, 20.7], [-5.73, 6.54, 20.7], [0.0, 4.91, 20.7], [-6.92, 7.36, 22.12], [3.5, 4.09, 22.12], [-8.11, 5.72, 22.12], [-0.0, 0.01, 23.55], [-5.73, 6.54, 23.54], [1.12, 3.27, 23.54], [-8.09, 5.73, 24.98], [3.5, 4.11, 24.98], [0.01, 2.47, 24.94], [-6.91, 4.91, 26.41], [-5.71, 6.54, 26.38], [1.1, 3.33, 26.4], [0.05, 2.48, 27.68], [3.5, 4.0, 27.79], [-8.01, 5.82, 27.83], [1.22, 5.87, 7.92], [-1.23, 3.94, 7.92], [-4.61, 2.46, 8.08], [-2.31, 4.91, 9.31], [-1.07, 1.6, 9.34], [-3.54, 3.3, 9.34], [-4.61, 2.46, 10.81], [-1.13, 4.09, 10.75], [1.12, 5.71, 10.75], [-3.49, 3.27, 12.2], [-1.12, 1.64, 12.2], [-4.61, 4.91, 12.19], [-2.31, 2.45, 13.62], [-1.11, 4.09, 13.62], [1.11, 5.72, 13.62], [0.0, 4.91, 15.04], [-1.11, 1.63, 15.04], [-3.5, 3.27, 15.04], [1.11, 5.72, 16.46], [-1.11, 4.09, 16.46], [0.0, 7.36, 16.46], [-2.31, 4.91, 17.87], [-1.11, 1.64, 17.87], [-3.5, 3.27, 17.87], [-4.61, 2.45, 19.29], [-1.11, 4.09, 19.29], [1.11, 5.72, 19.29], [-3.5, 3.27, 20.7], [-1.11, 1.63, 20.7], [-4.61, 4.91, 20.7], [-2.31, 2.45, 22.12], [-1.11, 4.09, 22.12], [1.11, 5.72, 22.12], [0.0, 4.91, 23.56], [-1.12, 1.65, 23.54], [-3.49, 3.26, 23.54], [1.14, 5.72, 24.99], [-1.13, 4.09, 24.99], [-0.0, 7.35, 24.94], [2.33, 4.93, 26.43], [-1.04, 1.62, 26.39], [-3.56, 3.3, 26.4], [-0.04, 7.35, 27.69], [-1.28, 3.91, 27.84], [1.29, 5.91, 27.83], [2.93, 5.46, 51.0], [-8.74, 4.76, 50.2], [-8.73, 4.76, 47.76], [-5.65, 7.98, 46.92], [-5.64, 7.97, 44.47], [2.97, 5.31, 43.63], [2.96, 5.35, 41.18], [-8.71, 4.65, 40.35], [-8.72, 4.7, 37.89], [-5.63, 7.92, 37.06], [-5.62, 7.92, 34.6], [3.0, 5.24, 33.73], [2.83, 5.14, 31.22], [-4.08, 9.44, 30.89], [2.93, 5.48, 52.54], [-4.45, 3.5, 51.0], [-2.28, 2.8, 50.2], [-2.28, 2.8, 47.76], [0.81, 6.02, 46.92], [0.81, 6.0, 44.47], [-4.4, 3.35, 43.63], [-4.41, 3.39, 41.18], [-2.25, 2.69, 40.35], [-2.26, 2.73, 37.89], [0.82, 5.96, 37.06], [0.83, 5.95, 34.61], [-4.38, 3.29, 33.8], [-4.53, 3.17, 31.32], [-2.21, 2.62, 30.99], [-4.45, 3.51, 52.54], [-0.76, 4.48, 51.0], [1.41, 3.78, 50.2], [1.41, 3.78, 47.76], [-0.12, 2.09, 46.92], [-0.11, 2.08, 44.47], [-0.72, 4.33, 43.63], [-0.73, 4.37, 41.18], [1.44, 3.67, 40.35], [1.43, 3.72, 37.89], [-0.1, 2.04, 37.06], [-0.11, 2.03, 34.6], [-0.7, 4.26, 33.75], [-0.6, 4.38, 31.3], [1.36, 3.54, 30.07], [-0.76, 4.49, 52.54], [-7.21, 6.44, 51.0], [-5.05, 5.74, 50.2], [-5.04, 5.74, 47.76], [-6.57, 4.06, 46.92], [-6.57, 4.04, 44.47], [-7.17, 6.29, 43.63], [-7.18, 6.33, 41.18], [-5.02, 5.63, 40.35], [-5.03, 5.68, 37.89], [-6.56, 4.0, 37.06], [-6.55, 3.99, 34.62], [-7.15, 6.22, 33.79], [-7.22, 6.38, 31.32], [-5.02, 5.51, 30.88], [-7.22, 6.46, 52.54], [-3.52, 7.42, 51.0], [-1.36, 6.72, 50.2], [-1.36, 6.72, 47.76], [-2.88, 5.04, 46.92], [-2.88, 5.02, 44.47], [-3.48, 7.27, 43.63], [-3.49, 7.31, 41.18], [-1.33, 6.62, 40.35], [-1.34, 6.66, 37.89], [-2.87, 4.98, 37.06], [-2.85, 4.97, 34.61], [-3.46, 7.21, 33.77], [-3.31, 7.16, 31.28], [-1.29, 6.45, 30.08], [-3.53, 7.44, 52.54]], "largest_force_eV_per_A": 0.076}, "notes_on_the_results": {"warnings": ["Alone, the slab of Ge has states deep in its gap, as a face that isn't fully reconstructed does. Its bare levels, the dipole and the work may therefore be far from a real surface's, and so may the line-up where the crystals hardly bond.", "The joined cell has next to no gap in r²SCAN, so the offsets depend on how the states there are filled."]}, "run_times": ["structure search with the learned potential PET-MAD and D3 (210 atoms): 267 s on 16 vCPUs (AMD EPYC).", "r²SCAN+rVV10 potentials and edges of a bulk crystal in our DFT code, 2 runs (2 to 9 atoms): 3 to 6 s each on 16 vCPUs (AMD EPYC).", "HSE06 band edges of a bulk crystal in our DFT code, 2 runs (2 to 9 atoms): 4 to 6 s each on 16 vCPUs (AMD EPYC).", "r²SCAN+rVV10 relaxation of a slab in our DFT code, 3 runs (75 to 210 atoms): 119 to 1,295 s each on 16 vCPUs (AMD EPYC, Intel Xeon).", "r²SCAN+rVV10 single point of a slab in our DFT code, 3 runs (75 to 210 atoms): 57 to 299 s each on 16 vCPUs (AMD EPYC)."]}